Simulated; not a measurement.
{"formula": "FrKF4", "space_group": "C2/c", "property": "refractive index and optical absorption", "method": {"name": "r²SCAN by independent particles, moved to HSE06's gap, without excitons, local fields, phonons or spin–orbit coupling", "program": "dft", "known_error": "We have no test on magnets, and in our tests on 54 other crystals with direct gaps over 1.2 eV, it missed the refractive index measured below the gap by 3% on average."}, "notes": ["In a magnet one shift for all transitions is crude, and those within an ion's own shell, which colour many such crystals, are missing.", "Spin–orbit coupling, which is left out, narrows the band gap by an estimated 0.14 eV, and may move the onsets by as much.", "The onsets share the error of HSE06's gap. We have no test on such magnets, and in our tests on 44 magnetic insulators of 3d metals HSE06 missed the measured gap by 0.7 eV on average.", "The remaining notes are on the crystal's structure and ground state.", "Nearly all the compounds of Fr from which the hull is built are copies of like elements' compounds, so a missing competing phase is likelier than usual.", "Where the moments lie on non-metals, the gap in r²SCAN can be far narrower than a hybrid functional's.", "With spin–orbit coupling a gap in r²SCAN is usually too narrow, so it needn't be nearer the real one than the gap without.", "r²SCAN can choose the wrong magnetic order, or give one to a crystal that really has none."], "structure": {"cell": {"a": 10.711, "b": 11.2, "c": 7.234, "beta": 133.74}, "sites": [["Fr", "4e", 0, 0.1404, 0.25], ["K", "4e", 0, 0.5418, 0.25], ["F", "8f", 0.135, 0.3586, 0.1927], ["F", "8f", 0.249, 0.0103, 0.2474]], "relaxed_in": "r²SCAN", "starting_structure": "a guess, made by putting other elements into another crystal's structure, with its cell estimated from like compounds, by learned potentials and a fit to DFT's volumes"}, "values": {"refractive_index_at_long_wavelengths": 1.47, "electronic_permittivity": 2.16, "refractive_index_at_589_nm": 1.5, "refractive_index_at_589_nm_by_polarisation": {"at 33° from c": 1.35, "at 11° from a": 1.49, "along b": 1.65}, "birefringence_at_long_wavelengths": 0.257, "birefringence_at_589_nm": 0.306, "abbe_number": 19, "onset_of_direct_absorption_at_1_per_μm_eV": 4.34, "onset_above_band_gap_eV": 0.0, "onset_of_direct_absorption_at_10_per_μm_eV": 4.39, "direct_absorption_at_589_nm_per_μm": 0, "efficiency_of_an_ideal_solar_cell_0.5_μm_thick_by_direct_absorption_percent": 0.0}, "ground_state": {"method": "r²SCAN", "program": "dft", "energy_above_hull_meV_per_atom": 34, "magnetic_order": "antiferromagnetic"}, "notes_on_the_results": {"notes": ["Every transition is moved up by 1.84 eV, which makes the least direct gap 4.34 eV, as in HSE06. That is also its band gap.", "The transition across r²SCAN's least direct gap is forbidden or nearly so: its Kane energy 2|p|²/m is under 0.01 eV. The first transition at that point whose mean Kane energy is 1 eV or more lies 1.01 eV higher. But absorption is strong just above that gap, so the transition across the least direct gap doesn't describe the edge.", "The polarisations' onsets lie close together: their spread, from where one reaches 1 per μm to where all do, is 0.07 eV.", "Up to 11 eV, the mean ε₂, smoothed by 0.1 eV, has peaks of 1.6 at 4.7 eV, 7.8 at 5.4 eV, 0.15 at 7.1 eV and 0.25 at 7.7 eV."]}, "run_times": {"this_property": ["HSE06 single point with band energies (24 atoms, 8 k-points, bands at 1 k-point, spin-polarised): 40 s on 32 vCPUs (Intel Xeon).", "r²SCAN single point with independent-particle optics, 2 runs (24 atoms, 64 k-points, spin-polarised): 54 s (1 k-point for the optics, 43 empty bands) and 37 min (113 empty bands, k·p interpolation between the k-points) on 16 vCPUs (Intel Xeon).", "Together these used 10 vCPU-hours."]}}